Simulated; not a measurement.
{"reaction": "ScBr3 + SiH2I2 → ScBr2I + SiH2BrI", "what": "Exchange of ligands in the gas: Br on Sc changes places with I on the Si of SiH2I2.", "about": "One reaction of two uncharged molecules in the gas. The first is a precursor for atomic layer or chemical vapour deposition, a fragment of one or the product of its earlier exchanges, and the other a co-reactant, etchant, by-product or radical that it may meet. Such reactions run where doses overlap, and are only analogues of those on a surface. The reaction was listed by rule, so the same pair may react faster in another way, and its molecules may never have been made. Each is taken as a monomer, though some, such as BH3 and many of Al's, dimerise. Formulas show which atoms are joined, and no multiple bonds.", "method": {"program": "PySCF 2.15.1, in Gaussian basis sets with density fitting. Elements beyond Kr have scalar-relativistic core potentials, and lighter ones no relativity.", "search": "The learned potential OrbMol-v2 searched each molecule's shapes, conformers and spins. It sought the path from random guesses with the bonds half made, and by drawing the free molecules together, and followed each saddle down on both sides. Isomers of one complex are taken to interconvert freely.", "structures": "The lowest few forms of each molecule and the lowest path's saddles were relaxed in ωB97X-D3(BJ), in def2-TZVP with def2-SVP on C and H. So were that path's intermediates, and the reactants' complex and the deepest one where the potential binds them by over 34 kJ/mol, in one whole spin. That functional also gave the harmonic vibrations (by finite differences), the dipoles, the Mayer bond orders and the Hirshfeld charges, whose free atoms are spherical, spin-restricted Hartree–Fock ones.", "energies": "Single points on those structures in def2-TZVPD, with no counterpoise correction. ωB97M-V is the main method, and each molecule has the spin that is lowest in it. Open shells are unrestricted, and so is a singlet saddle, pair's complex or molecule with a partly filled d shell, where ωB97X-D3(BJ) finds that lower. Those states were tested for stability only in that functional, from which the others start. The d⁰ molecules of Cr, Ru and Os were tested too, unless a doubt says otherwise, but are taken as open shells only where all four functionals prefer that by 8 kJ/mol or more, since exact exchange favours it. Other singlet molecules are restricted and untested. r²SCAN has no exact exchange, and usually puts barriers too low. Spin–orbit coupling is left out, but for the levels of free O, OH and halogen atoms, which are from separate first-order PBE0 runs in our DFT code.", "CCSD(T)": "On restricted Hartree–Fock orbitals with a frozen core, in def2-TZVPP, plus MP2's change on going to def2-QZVPP. It isn't extrapolated to a complete basis. Transition metals' outer s and p shells, and the d shells of Ga to Br and In to I, are correlated in these valence bases with no counterpoise correction, which overbinds their saddles and complexes (by up to 26 kJ/mol, or 39%, in a few tests in MP2).", "thermal_terms": "Ideal gases at 1 bar, of rigid rotors with unscaled harmonic vibrations, each in one conformer. The entropy of modes under about 100 cm⁻¹ is damped by Grimme's formula. All the methods share these terms.", "rates": "Transition-state theory from the free reactants over each saddle, with Eckart's tunnelling. That is in series with their meeting, as hard spheres 5 Å across, and with the products' parting, by detailed balance with such a meeting (or for a single product, with its falling apart at kT/h). They're forward rates, in the limit of high pressure, with any complex in a steady state. An error of 10 kJ/mol changes one eightfold at 300 °C. The shared entropies' error can be tenfold too, and isn't in the spread."}, "known_errors": ["Against measurements on small molecules, ωB97M-V missed three of our five marks. Its reaction enthalpies are off by 7 kJ/mol on average (8%) in 27 cases with no transition metal, which passed, and by 20 (24%) in 14 with one, which missed. Its 16 rates of abstraction are off threefold on average, which passed. Its 12 other rates are off twentyfold, and their changes between like cases by 106%, which missed. The worst are its only two of transition metals: Ti(NMe2)4 with NH3 is ten million times too slow, for no known reason, and Fe(CO)4 with H2, which changes spin, 20,000 times too fast. Its 20 activation energies are off by 7 kJ/mol (42%), which missed. In that order CCSD(T), which lacks that Ti case, is off by 6%, 16%, elevenfold, eightfold and 21%. Four more cases have no calculated rate. Nearly all the rates are of silanes and germanes, and none is of Mo, W, Ru, Rh or Ir, nor of an exchange between centres, a silylation, an addition to an oxo or a transfer of O.", "In 47 random cases with a rate, most of them small, a separate search from other random starts gave one over ten times higher in 1 (2%), by 300,000 times, and over ten times lower in 2.", "DFT refines only the potential's lowest saddle for a stage, unless that fails. "], "molecules": {"ScBr3": {"spin": "singlet", "reacting_bonds": ["Sc–Br 2.41 Å, order 1.12"], "charges_e": ["Sc +0.59"], "dipole_D": 0.01, "symmetry_number": 6}, "SiH2I2": {"spin": "singlet", "reacting_bonds": ["Si–I 2.41 Å, order 1.18"], "charges_e": ["Si +0.24"], "dipole_D": 0.84, "symmetry_number": 2}, "ScBr2I": {"spin": "singlet", "reacting_bonds": ["Sc–I 2.61 Å, order 1.19"], "charges_e": ["Sc +0.55"], "dipole_D": 0.2, "symmetry_number": 2}, "SiH2BrI": {"spin": "singlet", "reacting_bonds": ["Si–Br 2.20 Å, order 1.17"], "charges_e": ["Si +0.27"], "dipole_D": 1.02, "symmetry_number": 1}}, "reaction_enthalpy_at_298_K_kJ_mol": {"ωB97M-V": 2.5, "PW6B95-D3(BJ)": 2.6, "PBE0-D3(BJ)": 3.2, "r²SCAN-D4": 2.1, "CCSD(T)": 2.6, "range": "1.1 kJ/mol, of values near zero", "signs": "agree"}, "of_which_zero_point_kJ_mol": 0.6, "reaction_entropy_at_298_K_J_mol_K": 14.2, "ωB97M-V_reaction_free_energy_at_1_bar_kJ_mol": {"100 °C": -2.8, "200 °C": -4.2, "300 °C": -5.6, "400 °C": -7.1}, "paths": [{"whole_spin": "singlet", "tries": 216, "path": "The lowest found. A lower one may exist.", "stages": [{"saddle_between": "the reactants' complex and the products' complex, by descents in DFT", "imaginary_mode_cm-1": "126i", "enthalpy_over_the_free_reactants_at_298_K_kJ_mol": {"ωB97M-V": 15.4, "PW6B95-D3(BJ)": 3.7, "PBE0-D3(BJ)": 3.3, "r²SCAN-D4": 10.2, "CCSD(T)": 7.6, "range": "12.1 kJ/mol, 150% of their mean size", "signs": "agree"}, "of_which_zero_point_kJ_mol": 2.3, "entropy_at_298_K_J_mol_K": -176.7, "parting": ["Sc–Br 2.56 Å, order 0.65", "Si–I 2.77 Å, order 0.62"], "forming": ["Sc–I 2.73 Å, order 0.72", "Si–Br 2.56 Å, order 0.59"], "charge_on_the_first_reactants_atoms_e": -0.1, "structure_Å": "Sc 0.00 0.00 0.00; Br -2.45 0.04 -0.75; Br 1.25 -1.55 -1.36; Br 0.93 2.18 0.43; I -0.99 -1.29 2.20; Si -2.81 -2.25 0.34; H -3.10 -3.11 1.50; H -1.86 -2.87 -0.59; I -5.09 -2.15 -0.50"}], "lowest_complexes_found": [{"what": "the reactants' complex", "enthalpy_over_the_free_reactants_at_298_K_kJ_mol": {"ωB97M-V": -70.5, "PW6B95-D3(BJ)": -76.3, "PBE0-D3(BJ)": -74.5, "r²SCAN-D4": -67.6, "range": "8.7 kJ/mol, 12% of their mean size", "signs": "agree"}, "entropy_at_298_K_J_mol_K": -161.6, "parting": ["Sc–Br 2.44 Å, order 1.00", "Si–I 2.47 Å, order 0.96"], "forming": ["Sc–I 2.85 Å, order 0.52", "Si–Br 3.52 Å, order 0.06"], "charge_on_the_first_reactants_atoms_e": -0.31}]}], "rates": {"°C": [100, 200, 300, 400], "log10_rate_constant_cm3_per_molecule_and_s": {"ωB97M-V": [-17.9, -17.4, -17.0, -16.7], "PW6B95-D3(BJ)": [-16.3, -16.1, -15.9, -15.8], "PBE0-D3(BJ)": [-16.2, -16.0, -15.9, -15.8], "r²SCAN-D4": [-17.2, -16.8, -16.5, -16.3], "CCSD(T)": [-16.8, -16.5, -16.3, -16.1], "range": [1.7, 1.4, 1.1, 0.9]}, "ωB97M-V_log10_chance_per_collision": [-8.2, -7.7, -7.4, -7.1], "ωB97M-V_limited_at_300_°C_by": "a saddle", "ωB97M-V_tunnelling_factor_at_the_highest_saddle": [1.0, 1.0, 1.0, 1.0]}, "run_times": ["search over shapes, conformers and spins, with the learned potential OrbMol-v2, 4 runs (4 to 5 atoms): 11 to 17 s each on 4 vCPUs (AMD EPYC, Intel Xeon).", "ωB97X-D3(BJ) relaxations and vibrations, and single points in four functionals, in PySCF, 2 runs (4 atoms): 132 to 143 s each on 8 vCPUs (AMD EPYC).", "ωB97X-D3(BJ) relaxations and vibrations, and single points in four functionals, in PySCF, 2 runs (5 atoms): 118 to 175 s each on 4 vCPUs (AMD EPYC).", "search for a reaction's path, with the learned potential OrbMol-v2, 2 runs (9 atoms): 134 to 418 s each on 16 vCPUs (AMD EPYC).", "ωB97X-D3(BJ) saddle search and vibrations, and single points in four functionals, in PySCF (9 atoms): 2,948 s on 16 vCPUs (AMD EPYC).", "ωB97X-D3(BJ) relaxation of a complex, its vibrations, and single points in four functionals, in PySCF (9 atoms): 1,528 s on 16 vCPUs (AMD EPYC).", "CCSD(T) in a triple-zeta basis, and MP2 in that and a quadruple-zeta one, in PySCF (9 atoms): 5,491 s on 32 vCPUs (AMD EPYC).", "CCSD(T) in a triple-zeta basis, and MP2 in that and a quadruple-zeta one, in PySCF, 4 runs (4 to 5 atoms): 105 to 622 s each on 8 vCPUs (AMD EPYC)."]}